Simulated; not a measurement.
{"property": "energy of slip along a plane", "host": "Hf", "host_structure": "hcp", "slip": "slip by 1/3[-1 2 -1 0] on (1 0 -1 1)", "series": ["The slip by 1/3[-1 2 -1 0] on (1 0 -1 1) in hcp crystals", "Slip in hcp Hf"], "definition": "It's the generalised stacking-fault energy: the excess over the perfect crystal, for each unit of area, as the crystal above a plane slips on that below. Its highest value is the unstable fault energy, and isn't a dislocation's Peierls barrier. On the straight path the atoms and the cell relax only along the normal. Its second half mirrors its first. On the free path they also relax sideways, at right angles to the vector. No atom relaxes along the vector, and the plane keeps its smallest cell, so a lower route may exist.", "method": "r²SCAN, with plane waves and PAW, in a leaning periodic cell of 18 atoms with no vacuum, and one slip plane in its 22 Å. The learned potential PET-MAD mapped 121 shifts, up to 1.1 Å to either side of the straight path. Its lowest route gave the free path's starts. The plane waves faded out smoothly about a cutoff of 330 eV, with Gaussian smearing of 0.2 eV, and energies are taken to zero width. It was relaxed on 10×6×2 (generalised) k-points, and its energy is on 18×10×2 (generalised). The DFT code's search for lower electronic states ran on each final structure, and included magnetic ones. PBEsol, RPBE and LDA repeated the highest points as single points on r²SCAN's structures, at 300, 300 and 300 eV. The structures were scaled by 0.989 for PBEsol, 1.012 for RPBE and 0.977 for LDA, which brings the pure host to that functional's own volume. There is no spin–orbit coupling, and no vibration or temperature. Neighbours are listed out to 3.81 Å, or to 1.22 times the nearest one's distance if that is more.", "known_errors": "The energy of slip hasn't been checked against measurements. Cells half as long again moved six curves' tops by 0.3% on average. A search on a wider grid, with about four times the points, found no lower unbroken path for any of 20 curves drawn at random.", "doubts": ["Some of these results are doubtful; see the notes after them."], "geometry_r2SCAN": {"vector_in_the_printed_cells_ang": [-3.198, 0.0, 0.0], "its_length_ang": 3.198, "gap_between_the_atomic_planes_ang": 2.024}, "straight_path": {"highest_energy_mJ_per_m2": {"r2SCAN": 922, "PBEsol": 834, "RPBE": 811, "LDA": 806}, "agreement": "The methods agree on the sign. They span 116, or 14% of their mean size.", "its_share_of_the_vector": 0.5, "steepest_slope_r2SCAN_GPa": 10.59, "curve_r2SCAN": {"share_of_the_vector": [0.083, 0.167, 0.25, 0.333, 0.417, 0.5], "energy_mJ_per_m2": [105, 351, 619, 796, 893, 922], "restoring_stress_GPa": [7.23, 10.12, 8.46, 5.06, 2.46, 0.0], "expansion_along_the_normal_ang": [0.02, 0.08, 0.17, 0.27, 0.32, 0.33], "shortest_distance_across_the_plane_ang": ["Hf–Hf 3.03", "Hf–Hf 3.00", "Hf–Hf 3.05", "Hf–Hf 3.08", "Hf–Hf 3.08", "Hf–Hf 3.01"]}, "at_the_highest_point_r2SCAN": {"on_the_coarser_mesh_mJ_per_m2": 925, "nearest_inequivalent_atoms": [{"element": "Hf", "height_ang": -3.97, "neighbours_ang": "1 Hf at 2.954, 3 Hf at 3.120, 2 Hf at 3.159, 2 Hf at 3.199, 2 Hf at 3.210, 2 Hf at 3.333"}, {"element": "Hf", "height_ang": -3.62, "neighbours_ang": "1 Hf at 3.090, 2 Hf at 3.096, 3 Hf at 3.120, 2 Hf at 3.193, 2 Hf at 3.199, 2 Hf at 3.281"}, {"element": "Hf", "height_ang": -1.37, "neighbours_ang": "1 Hf at 3.014, 3 Hf at 3.101, 2 Hf at 3.199, 2 Hf at 3.281, 2 Hf at 3.333, 2 Hf at 3.439"}, {"element": "Hf", "height_ang": -1.33, "neighbours_ang": "1 Hf at 2.954, 1 Hf at 3.014, 2 Hf at 3.096, 3 Hf at 3.101, 3 Hf at 3.199"}], "cell_ang": [[3.199, 0.0, 0.0], [1.599, 5.757, 0.0], [0.0, 0.48, 22.189]], "atoms_ang": ["Hf 1.599 3.327 0.969", "Hf 3.199 0.671 1.365", "Hf 3.199 4.660 3.415", "Hf 1.599 2.004 3.785", "Hf 3.199 0.236 5.857", "Hf 3.199 3.336 6.207", "Hf 1.599 1.568 8.461", "Hf 1.599 4.669 8.499", "Hf 1.599 2.901 11.164", "Hf 1.599 6.002 11.202", "Hf 3.199 4.234 13.456", "Hf 1.599 1.577 13.805", "Hf 1.599 5.567 15.877", "Hf 3.199 2.910 16.248", "Hf 1.599 1.142 18.298", "Hf 1.599 4.243 18.693", "Hf 3.199 2.475 20.724", "Hf 3.199 5.576 21.127"]}}, "free_path": {"highest_energy_mJ_per_m2": {"r2SCAN": 900, "PBEsol": 809, "RPBE": 786, "LDA": 781}, "agreement": "The methods agree on the sign. They span 119, or 15% of their mean size.", "its_share_of_the_vector": 0.5, "curve_r2SCAN": {"share_of_the_vector": [0.083, 0.167, 0.25, 0.333, 0.417, 0.5, 0.583, 0.667, 0.75, 0.833, 0.917], "energy_mJ_per_m2": [103, 343, 606, 782, 880, 900, 880, 782, 606, 343, 103], "restoring_stress_GPa": [7.09, 9.86, 8.3, 5.02, 2.07, 0.0, -2.07, -5.02, -8.3, -9.86, -7.09], "expansion_along_the_normal_ang": [0.02, 0.07, 0.17, 0.28, 0.32, 0.35, 0.32, 0.28, 0.17, 0.07, 0.02], "move_to_the_side_ang": [-0.02, -0.04, -0.05, -0.06, -0.11, -0.12, -0.11, -0.06, -0.05, -0.04, -0.02], "largest_moment_muB": [0.0, 0.0, 0.15, 0.17, 0.0, 0.0, 0.0, 0.17, 0.15, 0.0, 0.0], "shortest_distance_across_the_plane_ang": ["Hf–Hf 3.03", "Hf–Hf 3.00", "Hf–Hf 3.03", "Hf–Hf 3.09", "Hf–Hf 3.08", "Hf–Hf 3.05", "Hf–Hf 3.08", "Hf–Hf 3.09", "Hf–Hf 3.03", "Hf–Hf 3.00", "Hf–Hf 3.03"]}, "at_the_highest_point_r2SCAN": {"on_the_coarser_mesh_mJ_per_m2": 903, "nearest_inequivalent_atoms": [{"element": "Hf", "height_ang": -3.98, "neighbours_ang": "1 Hf at 2.962, 1 Hf at 3.098, 2 Hf at 3.139, 2 Hf at 3.151, 2 Hf at 3.199, 2 Hf at 3.209, 2 Hf at 3.349"}, {"element": "Hf", "height_ang": -3.63, "neighbours_ang": "4 Hf at 3.099, 2 Hf at 3.139, 2 Hf at 3.193, 2 Hf at 3.199, 2 Hf at 3.314"}, {"element": "Hf", "height_ang": -1.34, "neighbours_ang": "1 Hf at 3.049, 2 Hf at 3.085, 1 Hf at 3.120, 2 Hf at 3.199, 2 Hf at 3.314, 2 Hf at 3.334, 2 Hf at 3.349"}, {"element": "Hf", "height_ang": -1.34, "neighbours_ang": "1 Hf at 2.962, 1 Hf at 3.049, 2 Hf at 3.085, 2 Hf at 3.099, 1 Hf at 3.120, 1 Hf at 3.149, 2 Hf at 3.199"}], "cell_ang": [[3.199, 0.0, 0.0], [1.599, 5.757, 0.0], [0.0, 0.598, 22.204]], "atoms_ang": ["Hf 1.599 3.395 1.050", "Hf 3.199 0.729 1.441", "Hf 3.199 4.739 3.496", "Hf 1.599 2.066 3.863", "Hf 3.199 0.315 5.938", "Hf 3.199 3.394 6.286", "Hf 1.599 1.613 8.578", "Hf 1.599 4.733 8.579", "Hf 1.599 3.072 11.255", "Hf 3.199 0.434 11.256", "Hf 3.199 4.411 13.548", "Hf 1.599 1.732 13.896", "Hf 1.599 5.740 15.971", "Hf 3.199 3.066 16.338", "Hf 1.599 1.320 18.393", "Hf 1.599 4.410 18.784", "Hf 3.199 2.655 20.819", "Hf 3.199 5.748 21.219"]}}, "perfect_crystal_r2SCAN": {"space_group": "P6_3/mmc (194)", "unstrained_cell_to_which_the_indices_refer": {"a_ang": 3.198, "b_ang": 3.198, "c_ang": 5.047, "alpha": 90.0, "beta": 90.0, "gamma": 120.0}, "bulk_modulus_at_fixed_shape_and_sites_GPa": 110, "atoms": [{"element": "Hf", "neighbours_ang": "6 Hf at 3.127, 6 Hf at 3.199"}]}, "notes_on_the_results": {"doubts": ["r²SCAN gave atoms moments of up to 0.17 μB, though the host isn't a magnet. It tends to overstate metals' magnetism."]}, "run_times": ["r²SCAN relaxation of the perfect crystal, in the DFT code (2 atoms): 20 s on 8 vCPUs (AMD EPYC).", "a search of paths of slip on the learned potential PET-MAD (10 atoms): 22 s on 16 vCPUs (AMD EPYC).", "r²SCAN single points of the perfect crystal, in the DFT code (18 atoms): 646 s on 8 vCPUs (AMD EPYC).", "r²SCAN relaxations and single points along a slip, in the DFT code, 3 runs (18 atoms): 862 to 12,353 s each on 16 vCPUs (AMD EPYC, Intel Xeon).", "PBEsol search for the perfect crystal's volume, in the DFT code (2 atoms): 12 s on 8 vCPUs (Intel Xeon).", "PBEsol single points on r²SCAN's structures, in the DFT code (18 atoms): 227 s on 16 vCPUs (AMD EPYC).", "RPBE search for the perfect crystal's volume, in the DFT code (2 atoms): 15 s on 8 vCPUs (Intel Xeon).", "RPBE single points on r²SCAN's structures, in the DFT code (18 atoms): 464 s on 16 vCPUs (AMD EPYC 9755).", "LDA search for the perfect crystal's volume, in the DFT code (2 atoms): 11 s on 8 vCPUs (Intel Xeon).", "LDA single points on r²SCAN's structures, in the DFT code (18 atoms): 351 s on 16 vCPUs (Intel Xeon)."]}